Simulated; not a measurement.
{"what": "Reduction of Cr(VI) with 1 × fluoride, at a net charge of −2, to Cr(III), with a proton for each electron", "ligand": {"name": "fluoride", "as_a_neutral_molecule": "HF", "SMILES_without_its_movable_protons,_and_with_its_donors_numbered": "[F-:1]"}, "about": "An equilibrium in water at 25 °C and infinite dilution, of the sort that decides what wet etches, cleans and polishes dissolve and keep in solution. A complex here has one central atom, and is given in its lowest form found, with whatever number of bound waters that has. Ions and ligands are crossed to fill series, so many of these species would really precipitate, polymerise or react further, or form too slowly to be seen, and none of that is considered.", "series": ["Reduction of M(VI) with 1 × fluoride, at a net charge of −2, to M(III), with a proton for each electron", "Reduction of Cr(VI) with 1 × L, at a net charge of −2, to Cr(III), with a proton for each electron", "Reduction of Cr(VI) with n × fluoride, at a net charge of −2, to Cr(III), with a proton for each electron", "Reduction of Cr(VI) with 1 × fluoride, at a net charge of q, to Cr(III), with a proton for each electron"], "method": "The learned potential OrbMol-v2, with a cheap continuum and corrections from DFT, searched the number of bound waters, the donors, the protons' places, the shape and the conformation. The lowest forms were then relaxed in B3LYP-D4 by PySCF, in C-PCM water with SMD's radii, with def2-SVP on H to F, def2-TZVP on heavier atoms (less the main groups' f functions), and diffuse functions on N, chalcogens and halogens.", "no_result": "No stable form of Cr(VI) with 1 × fluoride, at a net charge of −2, was found. As DFT relaxed it: in 12 attempts, a ligand came off the centre. That doesn't show that there is none.", "run_times": ["a search by a learned potential (OrbMol-v2, with a cheap continuum), with single points and forces by B3LYP-D4 in C-PCM water in PySCF, 2 runs (10 to 13 atoms): 77 to 131 s each on 8 vCPUs (AMD EPYC).", "relaxation of the likeliest forms by B3LYP-D4 in C-PCM water, in PySCF, 3 runs (3 to 10 atoms): 17 to 178 s each on 4 vCPUs (AMD EPYC).", "a search by a learned potential (OrbMol-v2, with a cheap continuum and a closed-shell stand-in for the centre), with single points and forces by B3LYP-D4 in C-PCM water in PySCF, 2 runs (10 to 13 atoms): 79 to 117 s each on 8 vCPUs (AMD EPYC, Intel Xeon).", "a search by a learned potential (OrbMol-v2, with a cheap continuum), with single points by B3LYP-D4 in C-PCM water in PySCF (3 atoms): 18 s on 8 vCPUs (AMD EPYC).", "vibrations by B3LYP-D4 in C-PCM water, in PySCF, 3 runs (2 to 10 atoms): 5 to 320 s each on 4 vCPUs (AMD EPYC).", "def2-TZVPD single points in PySCF, in four functionals in SMD water, and in ωB97M-V also in C-PCM and a vacuum, 6 runs (2 to 13 atoms): 5 to 618 s each on 4 vCPUs (AMD EPYC, Intel Xeon).", "relaxation of the likeliest forms by B3LYP-D4 in C-PCM water, in PySCF, 2 runs (13 atoms): 408 to 589 s each on 8 vCPUs (AMD EPYC).", "vibrations by B3LYP-D4 in C-PCM water, in PySCF (13 atoms): 143 s on 16 vCPUs (AMD EPYC).", "a search of outer waters by a learned potential (OrbMol-v2, with a cheap continuum) (49 atoms): 865 s on 32 vCPUs (AMD EPYC).", "relaxation with outer waters by B3LYP-D4 in C-PCM water, in PySCF, 2 runs (49 atoms): 1,267 to 1,376 s each on 16 vCPUs (AMD EPYC, Intel Xeon).", "a search of outer waters by a learned potential (OrbMol-v2, with a cheap continuum), with a closed-shell stand-in for the centre (49 atoms): 1,342 s on 32 vCPUs (AMD EPYC).", "vibrations with outer waters by B3LYP-D4 in C-PCM water, in PySCF, 3 runs (49 atoms): 1,342 to 1,459 s each on 32 vCPUs (AMD EPYC, Intel Xeon).", "def2-TZVPD single points in PySCF, in three functionals in SMD water (49 atoms): 1,366 s on 16 vCPUs (Intel Xeon).", "relaxation by B3LYP-D4 in C-PCM water, in PySCF (2 atoms): 17 s on 4 vCPUs (AMD EPYC)."]}